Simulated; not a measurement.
{"formula": "Cd2At3Br", "space_group": "Pmm2", "property": "effective masses", "method": {"name": "r²SCAN+rVV10 without spin–orbit coupling or phonons, as the bare bands' conductivity masses, averaged over each edge's carriers at 300 K", "program": "The DFT code and BoltzTraP2 26.3.1"}, "notes": ["The layers lie in the ab plane.", "A carrier's mass is the harmonic mean over directions.", "The distance to the next band is the least at one k-point, among the states within 0.1 eV of the edge.", "Spin–orbit coupling on its heavy atoms can change the masses markedly.", "The remaining notes are on the crystal's structure and ground state.", "Nearly all the compounds of At from which the hull is built are copies of like elements' compounds, so a missing competing phase is likelier than usual.", "Spin–orbit coupling, left out unless a result names it, is strong in At. In our r²SCAN tests it raised four astatides' formation energies by 0.2 eV per At atom, lowered KAtF₄'s by as much, and narrowed the astatides' gaps by up to 0.9 eV.", "The gap in r²SCAN+rVV10 is typically 20 to 30% too narrow, by our tests.", "With spin–orbit coupling a gap in r²SCAN+rVV10 is usually too narrow, so it needn't be nearer the real one than the gap without."], "caution": "Some of these results are doubtful; see the notes after them.", "values": {"electron_mass_mₑ": 0.19, "electron_masses_by_direction_mₑ": {"along b": 0.17, "along a": 0.2, "along c": 0.22}, "electron_mass_within_layers_mₑ": 0.18, "electron_density_of_states_mass_mₑ": 0.19, "effective_density_of_conduction_states_at_300_K_per_cm3": 2e+18, "conduction_bottom_at": "Γ", "distance_to_the_next_conduction_band_eV": 1.59, "hole_mass_mₑ": 1.0, "hole_masses_by_direction_mₑ": {"along a": 0.37, "along c": 6.2, "along b": 10}, "hole_mass_within_layers_mₑ": 0.71, "hole_density_of_states_mass_mₑ": 2.6, "effective_density_of_valence_states_at_300_K_per_cm3": 1.1e+20, "valence_top_at": "Γ", "distance_to_the_next_valence_band_eV": 0.07}, "structure": {"cell": {"a": 4.38, "b": 4.469, "c": 12.452}, "sites": [["Cd", "1a", 0, 0, 0], ["Cd", "1d", 0.5, 0.5, 0.4743], ["At", "1b", 0, 0.5, 0.3247], ["At", "1b", 0, 0.5, 0.8543], ["At", "1c", 0.5, 0, 0.6223], ["Br", "1c", 0.5, 0, 0.12]], "relaxed_in": "r²SCAN+rVV10", "starting_structure": "a guess, made by putting other elements into another crystal's structure, with its cell estimated from like compounds, by learned potentials and a fit to DFT's volumes"}, "ground_state": {"method": "r²SCAN+rVV10", "program": "dft", "energy_above_hull_meV_per_atom": 47, "magnetic_order": "none"}, "notes_on_the_results": {"on_the_method": {"known_error": "Spin–orbit coupling takes much of this crystal's gap, so these masses can be far off, which our tests don't cover."}}, "run_times": {"this_property": ["r²SCAN+rVV10 single point with band energies (6 atoms, 36 k-points, bands at 54 k-points): 50 s on 4 vCPUs (Intel Xeon).", "r²SCAN+rVV10 single point with band energies, 5 runs (6 atoms, 36 k-points): from 42 s to 74 s (both of those: bands at 320 k-points) on 16 vCPUs (Intel Xeon), summing to 4.8 min.", "BoltzTraP2, band interpolation and Boltzmann transport (6 atoms, 3 bands, 707 irreducible k-points): 22 s on 4 vCPUs (AMD EPYC).", "Together these used 82 vCPU-minutes."]}}